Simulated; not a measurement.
{"property": "local vibrational modes of a defect", "host": "In₀.₅Ga₀.₅As, with In and Ga in alternate (001) planes (the real alloy is mostly random)", "formula": "InGaAs2", "defect": "Si on a site of In paired with a vacancy of Ga", "symbol": "Si_In–v_Ga", "charge": "-2", "space_group_of_the_host": "P-4m2", "series": ["Local modes of Si on a site of In paired with another defect, in In₀.₅Ga₀.₅As, with In and Ga in alternate (001) planes (the real alloy is mostly random)", "Local modes of Si_In–v_Ga in In₀.₅Ga₀.₅As, with In and Ga in alternate (001) planes (the real alloy is mostly random), by charge", "Local modes of Si_In–v_Ga(-2) across hosts"], "method": "Every value is calculated by DFT, and not measured, in the plane-wave PAW program VASP 6.6.1, and is in the meta-GGA r²SCAN unless it's under another method's name. The cell has 64 sites, on the lattice of r²SCAN in our DFT code, with a shifted 2×2×2 k-mesh, a cutoff of 500 eV and the PAW files As_GW, Ga_d_GW, In_d and Si. Its charge has a uniform background, and its forces no correction for that. Each run began with a rough one in PBEsol, from neutral atoms, whose mismatch in charge can set off a BRMIX warning there. The form and spin that it starts from were the lowest at this charge in HSE06, in a search of many sites, shapes and spins in our DFT code, on an earlier build, in which this charge is stable for some Fermi levels. That leaves out states whose carrier spreads into the host's bands. Such a search misses a lower form in about 4% of cases. r²SCAN relaxed that start, and moved the light atom (Si#1) by ±0.02 Å along three axes. The other force constants began as the perfect supercell's in r²SCAN, with guessed springs for new bonds. Those that a local mode needs were then calculated, by further moves along it, until at least 95% of it lay along calculated moves. That analysis is by our own code. To compare methods, r²SCAN, the screened hybrid HSE06 and the GGAs PBEsol and RPBE were each set to relax the defect in a cell of 64 sites with one k-point, and to move it there along the highest of those modes, up to three (only the highest of a degenerate set), allowing for a small change in their shape. All keep that one lattice. Each method's own would change its values. There is no dispersion term, spin–orbit coupling, temperature or zero-point expansion of the lattice.", "lab_check": "For modes of heavier atoms, r²SCAN passed a check against 45 measured lines in semiconductors, with none in an oxide. It found no mode for one. Its harmonic values of the rest were 2.0% off on average and 9% at worst, and its changes between defects in one host were 8% off, with the right sign in 269 of the 270 that were over 3%. HSE06 was about 2% off, and PBEsol and RPBE 3 to 4% too low. Over both H and heavier atoms, 45 isotope shifts were 4.6% off. Most of the measured lines were read in abstracts, reviews and tables, and no mode in a gap of the host's bands was among them.", "known_error": "No larger cell was tried in this host. In silicon, a cell of this size with this k-mesh mostly gave wavenumbers up to 3% lower than one of 216 sites, and another structure for H beside Pt or Ag. Harder PAW files at 950 eV changed 115 defects' modes by 0.5% on average and 7% at most. Moving every atom changed three defects' by at most 0.2%. A mode near a band's edge can count as local in one cell and not in another, and one can be missed if it's weakly localised, above all in a gap, or if it lies mostly on a displaced neighbour. Under 1,000 cm⁻¹ HSE06's values, which come from its forces, are now and then rough. ", "definitions": "A local mode here lies outside the perfect crystal's phonon bands (over 1% above their top, or in a gap and 2.5% clear of them), and has at least 30% of its kinetic energy on the light atoms and their neighbours. The defect's other atoms may have modes of their own, which are given apart, and only where they were calculated and lie over 2% above the bands. The point group is that of the atoms within about 3 Å of the defect, to 0.05 Å. Modes that it makes degenerate are given as one, at their mean, since the cell's shape and its k-points can split them, and can lower the point group too. Wavenumbers are harmonic unless they're called anharmonic, and are for each element's commonest isotope. Whether a mode shows in infrared absorption or Raman scattering isn't calculated. A light atom's force constants and own wavenumbers are with every other atom held, along its three principal axes, and aren't lines of a spectrum. Its quartiles are those of the wavenumbers among which its kinetic energy along that axis is shared once all atoms move. Inside the host's bands these are rough, since they rest mostly on the perfect crystal's force constants, and are no sharp lines. A small v is a vacancy.", "notes": ["The perfect host's force constants were partly calculated with the PAW file In_d_GW in place of In_d."], "structure_in_r²SCAN": {"shape": "One Si lies on a 4-fold site of In, with 4 As at 2.37 to 2.45 Å. A 4-fold site of Ga is empty, 4.18 Å from the Si.", "point_group": "C1", "atoms_Å": {"Si#1": "0.000 0.000 0.000", "As#2": "0.169 -1.801 1.527", "As#3": "-1.894 0.058 -1.502", "As#4": "0.059 1.958 1.454", "As#5": "1.979 0.031 -1.437"}, "largest_force_left_eV/Å": 0.008}, "electrons_in_r²SCAN": {"net_spin_μB": 0, "least_gap_within_one_spin_at_the_k_point_eV": 1.14, "energies_of_other_net_spins_above_it_unrelaxed_with_64_sites_and_one_k_point_eV": {"2 μB": 1.2}}, "top_of_the_host's_phonon_bands_in_r²SCAN": "267 cm⁻¹, from the force constants of a perfect cell of 216 sites. Those lack the long-range field of the longest longitudinal optical waves, which may lie higher, or in a gap. Without that field a gap among the optical bands can also close, and a mode in it then isn't listed.", "local_modes": [{"r²SCAN_wavenumber_cm⁻¹": 376, "degeneracy": 1, "lies": "41% above the host's phonon bands", "shares_of_its_kinetic_energy": {"Si#1": 0.83, "As#2": 0.11, "As#3": 0.04}, "moves_for_a_longest_of_1": {"Si#1": "-0.35 0.57 -0.74", "As#2": "0.02 -0.17 0.14", "As#3": "0.10 -0.03 0.09", "As#5": "0.00 -0.03 0.04"}, "changes_of_bonds_with_those_moves": {"Si#1–As#2": 1.16, "Si#1–As#3": -0.88, "Si#1–As#5": -0.19}, "direction_of_Si#1's_move": "42° from the c axis", "isotopes_in_r²SCAN": [{"change": "³⁰Si in place of ²⁸Si at Si#1", "wavenumber_cm⁻¹": 365, "shift_cm⁻¹": -10.5}], "by_method_with_64_sites_and_one_k_point_cm⁻¹": {"r²SCAN": 384, "HSE06": 389, "PBEsol": 372, "RPBE": 379}, "methods'_range_as_%_of_their_mean": 4.5}, {"r²SCAN_wavenumber_cm⁻¹": 339, "degeneracy": 1, "lies": "27% above the host's phonon bands", "shares_of_its_kinetic_energy": {"Si#1": 0.82, "As#4": 0.07, "As#3": 0.06}, "moves_for_a_longest_of_1": {"Si#1": "-0.58 -0.75 -0.31", "As#2": "0.01 0.08 -0.03", "As#3": "0.13 0.04 0.09", "As#4": "0.04 0.16 0.08", "As#5": "0.07 0.05 -0.02"}, "changes_of_bonds_with_those_moves": {"Si#1–As#2": -0.41, "Si#1–As#3": -0.79, "Si#1–As#4": 0.98, "Si#1–As#5": 0.36}, "direction_of_Si#1's_move": "72° from the c axis", "isotopes_in_r²SCAN": [{"change": "³⁰Si in place of ²⁸Si at Si#1", "wavenumber_cm⁻¹": 330, "shift_cm⁻¹": -9.3}], "by_method_with_64_sites_and_one_k_point_cm⁻¹": {"r²SCAN": 347, "HSE06": 350, "PBEsol": 334, "RPBE": 344}, "methods'_range_as_%_of_their_mean": 4.6}, {"r²SCAN_wavenumber_cm⁻¹": 334, "degeneracy": 1, "lies": "25% above the host's phonon bands", "shares_of_its_kinetic_energy": {"Si#1": 0.82, "As#5": 0.09, "As#4": 0.04}, "moves_for_a_longest_of_1": {"Si#1": "-0.74 0.32 0.60", "As#2": "0.05 -0.02 -0.05", "As#3": "0.08 -0.02 0.00", "As#4": "0.05 -0.10 -0.08", "As#5": "0.17 -0.01 -0.12"}, "changes_of_bonds_with_those_moves": {"Si#1–As#2": -0.11, "Si#1–As#3": -0.27, "Si#1–As#4": -0.72, "Si#1–As#5": 1.15}, "direction_of_Si#1's_move": "53° from the c axis", "isotopes_in_r²SCAN": [{"change": "³⁰Si in place of ²⁸Si at Si#1", "wavenumber_cm⁻¹": 325, "shift_cm⁻¹": -9.2}], "by_method_with_64_sites_and_one_k_point_cm⁻¹": {"r²SCAN": 335, "HSE06": 343, "PBEsol": 332, "RPBE": 339}, "methods'_range_as_%_of_their_mean": 3.3}], "light_atoms_in_r²SCAN": [{"atom": "Si#1", "neighbours_Å": {"As#2": 2.367, "As#3": 2.418, "As#4": 2.439, "As#5": 2.446}, "principal_axes": [{"axis": "-0.33 0.57 -0.75", "force_constant_eV/Å²": 12.3, "own_wavenumber_cm⁻¹": 346, "quartiles_cm⁻¹": [380, 380, 380]}, {"axis": "0.52 0.78 0.35", "force_constant_eV/Å²": 10.0, "own_wavenumber_cm⁻¹": 312, "quartiles_cm⁻¹": [340, 340, 340]}, {"axis": "0.79 -0.28 -0.55", "force_constant_eV/Å²": 9.72, "own_wavenumber_cm⁻¹": 307, "quartiles_cm⁻¹": [330, 330, 330]}]}], "bonds_by_method_with_64_sites_and_one_k_point_Å": {"mean from Si#1 to As#2, As#3, As#4 and As#5": {"r²SCAN": 2.415, "HSE06": 2.413, "PBEsol": 2.424, "RPBE": 2.417}}, "host_crystal": {"primitive_cell_Å": ["4.1530 0.0000 0.0000", "0.0000 4.1530 0.0000", "0.0000 0.0000 5.9224"], "supercell_matrices": {"64 sites": [[2, -2, 0], [2, 2, 0], [0, 0, 2]]}}, "run_times": ["r²SCAN relaxation, force constants and local modes, in VASP, in the small cell, on a 2×2×2 k-mesh (63 atoms): 3,624 s on 32 vCPUs (AMD EPYC).", "r²SCAN relaxation and displacements, in VASP, in the small cell (63 atoms): 1,377 s on 16 vCPUs (AMD EPYC).", "HSE06 relaxation and displacements, in VASP, in the small cell (63 atoms): 2,445 s on 32 vCPUs (AMD EPYC).", "PBEsol relaxation and displacements, in VASP, in the small cell (63 atoms): 414 s on 16 vCPUs (Intel Xeon).", "RPBE relaxation and displacements, in VASP, in the small cell (63 atoms): 497 s on 16 vCPUs (Intel Xeon).", "r²SCAN single point at another spin, in VASP, in the small cell (63 atoms): 98 s on 32 vCPUs (AMD EPYC)."]}